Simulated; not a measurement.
{"series": "Thermal ALD from [RuCl2(CO)3]2 and Al(N(CH3)2)3 and then H2", "what_changes": "the film or its face", "about": "These values are gathered from the members' own records, and the series may have further members that aren't given here. A pair of members is compared in the methods that have both. The methods disagree on it if two put it in opposite orders, each by more than any stated margin, and it's otherwise too close to tell if one is within that margin. Signs are counted likewise. A percentage is null where the mean size is within the margin. Agreement between methods doesn't show that they're right.", "quantities": [{"quantity": "the lowest temperature at which the precursor by itself goes on depositing its metal, or a carbide, nitride, oxide or phosphide of it, in K", "methods_and_checks": ["Our own mean-field simulations of thermal ALD on one face of the film, every 25 °C from 50 to 650 °C, with rate constants from plane-wave DFT: rev-vdW-DF2's structures and vibrations, and each functional's single points. Doses are 10 Pa of the precursor for 2 s and 100 Pa of each co-reactant for 10 s. optB88-vdW is close kin to rev-vdW-DF2, and RPBE has no dispersion, which can give a molecule a false barrier to landing. The model has only the film's own surface and buries free carbon only where a quantity says so, so it can miss the decomposition that ends a real window. It assumes that by-products never return, so that an uphill cycle can run, that a dose of Si or B limits itself, and that just one layer of a compound film can react in a cycle, and mixes freely. It also assumes that H and a co-reactant's own species don't crowd the precursor's, though in DFT's layers they do. Many windows rest on that, so a note gives rev-vdW-DF2's value with shared crowding where it differs. Each cycle has its own list of steps, whose choice can change a carbon-bearing precursor's growth hundreds of times, and decide whether there is any. A full layer can jam, since a step's products need their whole size in it, which can give a false lack of growth. Growth can be very sensitive to those sizes: making one residue 7% smaller cut one cycle's a hundredfold, and giving fragments that differ only in H their own sizes, in place of one, moved some onsets by over 200 K, in several functionals alike. Growth counts as the film's where it's near its composition, the precursor doesn't go on depositing with its residues, and no one foreign solid stays favoured, with over one atom a nm² of its foreign elements on the face, through all the doses (in unlimited growth, the precursor's) of the last cycle, or of most of the last ones where they swing. One usually is after some dose, so a real film may be impure. Growth doesn't count as self-limited where a longer dose of the precursor, or of a co-reactant with Al or Zn, was found to raise the deposit steeply, to several layers. All four functionals put every checked deposition from a halide, a carbonyl or RuO4 too far uphill, by about half of its enthalpy's mean size, so a lack of growth, or etching, may be false even where they agree. This model missed our pass mark against published processes (70% of each outcome right, and temperatures within 50 K, better than guessing their median and 75% in order). So did an earlier version, whose cases guided its changes. It ran at its own doses, on flat faces, and is fitted to no case, but wasn't built blind to any. Growth counted, self-limited or not, at any temperature that the paper tried, unless one foreign solid stayed favoured. The figures are rev-vdW-DF2's. Its new cases are too few for a pass. Of 6 processes that grew the metal, it grew it in 3, but all of those are just old cases with one more dose. In 6 that grew an oxide or a nitride, it grew no metal, but nothing else either. For 7 precursors, its temperatures of decomposition were a mean 219 K from the published ones (42% of the absolute temperature; +162 K with its sign), or 120 K (23%; +40 K) if their carbon can become graphite, against 85 K for guessing their median. Many of the published ones are only upper bounds, and one is disputed. On the old cases, which are no test of the changes, it grew the metal in 19 of the 24 that did (RPBE in 4, and rev-vdW-DF2 in 2 if every adsorbate crowds every other), and wrongly in 3 of the 11 that didn't. It was off by 78 K (16%; +58 K) in 18 lowest reported temperatures of growth, against 47 K for guessing, and by 267 K (50%; +255 K) in 8 of decomposition, or 126 K (24%; +37 K) with graphite, against 86 K. Temperatures outside 50 to 650 °C count as those ends, and without graphite 9 of the 15 precursors didn't decompose below 650 °C. Most of the processes that grew the metal burn the ligands of Ru, Rh or Ir, and none confirms the model's growth from a chloride, or of a silicide or an aluminide. The model also missed our pass mark on published processes for Co, Cu, Ni, Pt, W and four nitrides, with no silicide or aluminide among them. They were listed beforehand, but the model was then changed after runs on closely related cycles, and a few weren't calculated. In rev-vdW-DF2 it grew the metal in 13 of 15 that did (7 if every adsorbate crowds every other, and 4 in RPBE), though two of those were only a Cu precursor's own decomposition. The count stayed at 13 until more of nitrogen's steps were added, which made it 14, but that came after these results had been seen, so the gain is no test. It grew the metal in just 2 of 12 more that had been set aside as poorer tests. It grew a conducting nitride in 2 of 10 that did, and only from 450 °C. Of 28 that gave an oxide, another nitride or nothing, it wrongly grew the conductor in 11 (4 with that crowding), and nothing in 14. With O₂ or O₃ as the only co-reactant, all 12 processes of Co, Cu, Ni and W really gave oxides, but it gave the metal in 7. It was off by a mean 122 K (23% of the absolute temperature; +89 K with its sign) in 11 lowest reported temperatures of growth, most of all on the nitrides, against 79 K for guessing their median. In 11 temperatures of decomposition, many only bounds and none on Cu or Ni, it was off by 264 K (51%; +264 K), or 135 K (26%; +84 K) with graphite, against 66 K. Those figures count as 650 °C the 2 that didn't grow below that, and the 7 that didn't decompose (1 with graphite)."], "members": [{"member": "RuAl(100)", "note": "Any metal from the precursor by itself grows at this compound face's rates, though it would soon cover the face, so such growth may be false. The precursor's carbon has no sink in the model's main runs, so any that stays shuts the face, and limits the growth by assumption. A lack of deposition by the precursor alone, or a window's upper end, is therefore no sign that it's stable. In the other limit, if its carbon can also become graphite with no barrier, which may be too easy, the precursor alone first goes on depositing at 475 °C in rev-vdW-DF2. Only bare C atoms and chains become graphite, so any other fragments can jam the face, and delay that by over 100 K.", "rev-vdW-DF2": 748.0, "r²SCAN+rVV10": 798.0, "optB88-vdW": 798.0, "RPBE": 848.0}, {"member": "RuAl(110)", "note": "Any metal from the precursor by itself grows at this compound face's rates, though it would soon cover the face, so such growth may be false. The precursor's carbon has no sink in the model's main runs, so any that stays shuts the face, and limits the growth by assumption. A lack of deposition by the precursor alone, or a window's upper end, is therefore no sign that it's stable. In the other limit, if its carbon can also become graphite with no barrier, which may be too easy, the precursor alone first goes on depositing at 300 °C in rev-vdW-DF2. Only bare C atoms and chains become graphite, so any other fragments can jam the face, and delay that by over 100 K. RuCl3 (which is assumed to be as volatile as RuI3) leaves as fast as its vapour pressure in the model allows at 425 to 525 °C in rev-vdW-DF2; 375 to 625 °C in r²SCAN+rVV10; 425 to 500 °C in optB88-vdW. That rate is an upper bound, and the pressure can be several powers of ten off, so any etching, onset or end of growth there is unsure.", "rev-vdW-DF2": 573.0, "r²SCAN+rVV10": 648.0, "optB88-vdW": 598.0, "RPBE": 523.0}], "agreement": {"margin": 25.0, "all methods but RPBE": {"on_each_member's_sign": {"agree": 2, "disagree": 0}, "on_each_pair's_order": {"agree": 1, "disagree": 0}}, "all methods": {"on_each_member's_sign": {"agree": 2, "disagree": 0}, "on_each_pair's_order": {"agree": 1, "disagree": 0}}, "r²SCAN+rVV10 against rev-vdW-DF2": {"on_each_member's_sign": {"agree": 2, "disagree": 0}, "on_each_pair's_order": {"agree": 1, "disagree": 0}, "mean_difference": 62.5, "mean_absolute_difference_as_percent_of_the_mean_size": 9.5, "mean_absolute_difference_in_changes_between_members_as_percent_of_their_mean_size": 14.3}, "optB88-vdW against rev-vdW-DF2": {"on_each_member's_sign": {"agree": 2, "disagree": 0}, "on_each_pair's_order": {"agree": 1, "disagree": 0}, "mean_difference": 37.5, "mean_absolute_difference_as_percent_of_the_mean_size": 5.7, "mean_absolute_difference_in_changes_between_members_as_percent_of_their_mean_size": 14.3}, "RPBE against rev-vdW-DF2": {"on_each_member's_sign": {"agree": 2, "disagree": 0}, "on_each_pair's_order": {"agree": 1, "disagree": 0}, "mean_difference": 25.0, "mean_absolute_difference_as_percent_of_the_mean_size": 11.4, "mean_absolute_difference_in_changes_between_members_as_percent_of_their_mean_size": 85.7}}}, {"quantity": "the lowest temperature at which the precursor by itself goes on depositing if its carbon can also become graphite with no barrier, in K", "methods_and_checks": ["Our own mean-field simulations of thermal ALD on one face of the film, every 25 °C from 50 to 650 °C, with rate constants from plane-wave DFT: rev-vdW-DF2's structures and vibrations, and each functional's single points. Doses are 10 Pa of the precursor for 2 s and 100 Pa of each co-reactant for 10 s. optB88-vdW is close kin to rev-vdW-DF2, and RPBE has no dispersion, which can give a molecule a false barrier to landing. The model has only the film's own surface and buries free carbon only where a quantity says so, so it can miss the decomposition that ends a real window. It assumes that by-products never return, so that an uphill cycle can run, that a dose of Si or B limits itself, and that just one layer of a compound film can react in a cycle, and mixes freely. It also assumes that H and a co-reactant's own species don't crowd the precursor's, though in DFT's layers they do. Many windows rest on that, so a note gives rev-vdW-DF2's value with shared crowding where it differs. Each cycle has its own list of steps, whose choice can change a carbon-bearing precursor's growth hundreds of times, and decide whether there is any. A full layer can jam, since a step's products need their whole size in it, which can give a false lack of growth. Growth can be very sensitive to those sizes: making one residue 7% smaller cut one cycle's a hundredfold, and giving fragments that differ only in H their own sizes, in place of one, moved some onsets by over 200 K, in several functionals alike. Growth counts as the film's where it's near its composition, the precursor doesn't go on depositing with its residues, and no one foreign solid stays favoured, with over one atom a nm² of its foreign elements on the face, through all the doses (in unlimited growth, the precursor's) of the last cycle, or of most of the last ones where they swing. One usually is after some dose, so a real film may be impure. Growth doesn't count as self-limited where a longer dose of the precursor, or of a co-reactant with Al or Zn, was found to raise the deposit steeply, to several layers. All four functionals put every checked deposition from a halide, a carbonyl or RuO4 too far uphill, by about half of its enthalpy's mean size, so a lack of growth, or etching, may be false even where they agree. This model missed our pass mark against published processes (70% of each outcome right, and temperatures within 50 K, better than guessing their median and 75% in order). So did an earlier version, whose cases guided its changes. It ran at its own doses, on flat faces, and is fitted to no case, but wasn't built blind to any. Growth counted, self-limited or not, at any temperature that the paper tried, unless one foreign solid stayed favoured. The figures are rev-vdW-DF2's. Its new cases are too few for a pass. Of 6 processes that grew the metal, it grew it in 3, but all of those are just old cases with one more dose. In 6 that grew an oxide or a nitride, it grew no metal, but nothing else either. For 7 precursors, its temperatures of decomposition were a mean 219 K from the published ones (42% of the absolute temperature; +162 K with its sign), or 120 K (23%; +40 K) if their carbon can become graphite, against 85 K for guessing their median. Many of the published ones are only upper bounds, and one is disputed. On the old cases, which are no test of the changes, it grew the metal in 19 of the 24 that did (RPBE in 4, and rev-vdW-DF2 in 2 if every adsorbate crowds every other), and wrongly in 3 of the 11 that didn't. It was off by 78 K (16%; +58 K) in 18 lowest reported temperatures of growth, against 47 K for guessing, and by 267 K (50%; +255 K) in 8 of decomposition, or 126 K (24%; +37 K) with graphite, against 86 K. Temperatures outside 50 to 650 °C count as those ends, and without graphite 9 of the 15 precursors didn't decompose below 650 °C. Most of the processes that grew the metal burn the ligands of Ru, Rh or Ir, and none confirms the model's growth from a chloride, or of a silicide or an aluminide. The model also missed our pass mark on published processes for Co, Cu, Ni, Pt, W and four nitrides, with no silicide or aluminide among them. They were listed beforehand, but the model was then changed after runs on closely related cycles, and a few weren't calculated. In rev-vdW-DF2 it grew the metal in 13 of 15 that did (7 if every adsorbate crowds every other, and 4 in RPBE), though two of those were only a Cu precursor's own decomposition. The count stayed at 13 until more of nitrogen's steps were added, which made it 14, but that came after these results had been seen, so the gain is no test. It grew the metal in just 2 of 12 more that had been set aside as poorer tests. It grew a conducting nitride in 2 of 10 that did, and only from 450 °C. Of 28 that gave an oxide, another nitride or nothing, it wrongly grew the conductor in 11 (4 with that crowding), and nothing in 14. With O₂ or O₃ as the only co-reactant, all 12 processes of Co, Cu, Ni and W really gave oxides, but it gave the metal in 7. It was off by a mean 122 K (23% of the absolute temperature; +89 K with its sign) in 11 lowest reported temperatures of growth, most of all on the nitrides, against 79 K for guessing their median. In 11 temperatures of decomposition, many only bounds and none on Cu or Ni, it was off by 264 K (51%; +264 K), or 135 K (26%; +84 K) with graphite, against 66 K. Those figures count as 650 °C the 2 that didn't grow below that, and the 7 that didn't decompose (1 with graphite)."], "members": [{"member": "RuAl(100)", "note": "Any metal from the precursor by itself grows at this compound face's rates, though it would soon cover the face, so such growth may be false. The precursor's carbon has no sink in the model's main runs, so any that stays shuts the face, and limits the growth by assumption. A lack of deposition by the precursor alone, or a window's upper end, is therefore no sign that it's stable. In the other limit, if its carbon can also become graphite with no barrier, which may be too easy, the precursor alone first goes on depositing at 475 °C in rev-vdW-DF2. Only bare C atoms and chains become graphite, so any other fragments can jam the face, and delay that by over 100 K.", "rev-vdW-DF2": 748.0, "r²SCAN+rVV10": 798.0, "optB88-vdW": 798.0, "RPBE": 848.0}, {"member": "RuAl(110)", "note": "Any metal from the precursor by itself grows at this compound face's rates, though it would soon cover the face, so such growth may be false. The precursor's carbon has no sink in the model's main runs, so any that stays shuts the face, and limits the growth by assumption. A lack of deposition by the precursor alone, or a window's upper end, is therefore no sign that it's stable. In the other limit, if its carbon can also become graphite with no barrier, which may be too easy, the precursor alone first goes on depositing at 300 °C in rev-vdW-DF2. Only bare C atoms and chains become graphite, so any other fragments can jam the face, and delay that by over 100 K. RuCl3 (which is assumed to be as volatile as RuI3) leaves as fast as its vapour pressure in the model allows at 425 to 525 °C in rev-vdW-DF2; 375 to 625 °C in r²SCAN+rVV10; 425 to 500 °C in optB88-vdW. That rate is an upper bound, and the pressure can be several powers of ten off, so any etching, onset or end of growth there is unsure.", "rev-vdW-DF2": 573.0, "r²SCAN+rVV10": 648.0, "optB88-vdW": 598.0, "RPBE": 523.0}], "agreement": {"margin": 25.0, "all methods but RPBE": {"on_each_member's_sign": {"agree": 2, "disagree": 0}, "on_each_pair's_order": {"agree": 1, "disagree": 0}}, "all methods": {"on_each_member's_sign": {"agree": 2, "disagree": 0}, "on_each_pair's_order": {"agree": 1, "disagree": 0}}, "r²SCAN+rVV10 against rev-vdW-DF2": {"on_each_member's_sign": {"agree": 2, "disagree": 0}, "on_each_pair's_order": {"agree": 1, "disagree": 0}, "mean_difference": 62.5, "mean_absolute_difference_as_percent_of_the_mean_size": 9.5, "mean_absolute_difference_in_changes_between_members_as_percent_of_their_mean_size": 14.3}, "optB88-vdW against rev-vdW-DF2": {"on_each_member's_sign": {"agree": 2, "disagree": 0}, "on_each_pair's_order": {"agree": 1, "disagree": 0}, "mean_difference": 37.5, "mean_absolute_difference_as_percent_of_the_mean_size": 5.7, "mean_absolute_difference_in_changes_between_members_as_percent_of_their_mean_size": 14.3}, "RPBE against rev-vdW-DF2": {"on_each_member's_sign": {"agree": 2, "disagree": 0}, "on_each_pair's_order": {"agree": 1, "disagree": 0}, "mean_difference": 25.0, "mean_absolute_difference_as_percent_of_the_mean_size": 11.4, "mean_absolute_difference_in_changes_between_members_as_percent_of_their_mean_size": 85.7}}}, {"quantity": "the width of the film's window of self-limited growth up to 400 °C, in K (25 for each temperature in it)", "methods_and_checks": ["Our own mean-field simulations of thermal ALD on one face of the film, every 25 °C from 50 to 650 °C, with rate constants from plane-wave DFT: rev-vdW-DF2's structures and vibrations, and each functional's single points. Doses are 10 Pa of the precursor for 2 s and 100 Pa of each co-reactant for 10 s. optB88-vdW is close kin to rev-vdW-DF2, and RPBE has no dispersion, which can give a molecule a false barrier to landing. The model has only the film's own surface and buries free carbon only where a quantity says so, so it can miss the decomposition that ends a real window. It assumes that by-products never return, so that an uphill cycle can run, that a dose of Si or B limits itself, and that just one layer of a compound film can react in a cycle, and mixes freely. It also assumes that H and a co-reactant's own species don't crowd the precursor's, though in DFT's layers they do. Many windows rest on that, so a note gives rev-vdW-DF2's value with shared crowding where it differs. Each cycle has its own list of steps, whose choice can change a carbon-bearing precursor's growth hundreds of times, and decide whether there is any. A full layer can jam, since a step's products need their whole size in it, which can give a false lack of growth. Growth can be very sensitive to those sizes: making one residue 7% smaller cut one cycle's a hundredfold, and giving fragments that differ only in H their own sizes, in place of one, moved some onsets by over 200 K, in several functionals alike. Growth counts as the film's where it's near its composition, the precursor doesn't go on depositing with its residues, and no one foreign solid stays favoured, with over one atom a nm² of its foreign elements on the face, through all the doses (in unlimited growth, the precursor's) of the last cycle, or of most of the last ones where they swing. One usually is after some dose, so a real film may be impure. Growth doesn't count as self-limited where a longer dose of the precursor, or of a co-reactant with Al or Zn, was found to raise the deposit steeply, to several layers. All four functionals put every checked deposition from a halide, a carbonyl or RuO4 too far uphill, by about half of its enthalpy's mean size, so a lack of growth, or etching, may be false even where they agree. This model missed our pass mark against published processes (70% of each outcome right, and temperatures within 50 K, better than guessing their median and 75% in order). So did an earlier version, whose cases guided its changes. It ran at its own doses, on flat faces, and is fitted to no case, but wasn't built blind to any. Growth counted, self-limited or not, at any temperature that the paper tried, unless one foreign solid stayed favoured. The figures are rev-vdW-DF2's. Its new cases are too few for a pass. Of 6 processes that grew the metal, it grew it in 3, but all of those are just old cases with one more dose. In 6 that grew an oxide or a nitride, it grew no metal, but nothing else either. For 7 precursors, its temperatures of decomposition were a mean 219 K from the published ones (42% of the absolute temperature; +162 K with its sign), or 120 K (23%; +40 K) if their carbon can become graphite, against 85 K for guessing their median. Many of the published ones are only upper bounds, and one is disputed. On the old cases, which are no test of the changes, it grew the metal in 19 of the 24 that did (RPBE in 4, and rev-vdW-DF2 in 2 if every adsorbate crowds every other), and wrongly in 3 of the 11 that didn't. It was off by 78 K (16%; +58 K) in 18 lowest reported temperatures of growth, against 47 K for guessing, and by 267 K (50%; +255 K) in 8 of decomposition, or 126 K (24%; +37 K) with graphite, against 86 K. Temperatures outside 50 to 650 °C count as those ends, and without graphite 9 of the 15 precursors didn't decompose below 650 °C. Most of the processes that grew the metal burn the ligands of Ru, Rh or Ir, and none confirms the model's growth from a chloride, or of a silicide or an aluminide. The model also missed our pass mark on published processes for Co, Cu, Ni, Pt, W and four nitrides, with no silicide or aluminide among them. They were listed beforehand, but the model was then changed after runs on closely related cycles, and a few weren't calculated. In rev-vdW-DF2 it grew the metal in 13 of 15 that did (7 if every adsorbate crowds every other, and 4 in RPBE), though two of those were only a Cu precursor's own decomposition. The count stayed at 13 until more of nitrogen's steps were added, which made it 14, but that came after these results had been seen, so the gain is no test. It grew the metal in just 2 of 12 more that had been set aside as poorer tests. It grew a conducting nitride in 2 of 10 that did, and only from 450 °C. Of 28 that gave an oxide, another nitride or nothing, it wrongly grew the conductor in 11 (4 with that crowding), and nothing in 14. With O₂ or O₃ as the only co-reactant, all 12 processes of Co, Cu, Ni and W really gave oxides, but it gave the metal in 7. It was off by a mean 122 K (23% of the absolute temperature; +89 K with its sign) in 11 lowest reported temperatures of growth, most of all on the nitrides, against 79 K for guessing their median. In 11 temperatures of decomposition, many only bounds and none on Cu or Ni, it was off by 264 K (51%; +264 K), or 135 K (26%; +84 K) with graphite, against 66 K. Those figures count as 650 °C the 2 that didn't grow below that, and the 7 that didn't decompose (1 with graphite)."], "members": [{"member": "RuAl(100)", "note": "Any metal from the precursor by itself grows at this compound face's rates, though it would soon cover the face, so such growth may be false. The precursor's carbon has no sink in the model's main runs, so any that stays shuts the face, and limits the growth by assumption. A lack of deposition by the precursor alone, or a window's upper end, is therefore no sign that it's stable. In the other limit, if its carbon can also become graphite with no barrier, which may be too easy, the precursor alone first goes on depositing at 475 °C in rev-vdW-DF2. Only bare C atoms and chains become graphite, so any other fragments can jam the face, and delay that by over 100 K.", "rev-vdW-DF2": 0.0, "r²SCAN+rVV10": 0.0, "optB88-vdW": 0.0, "RPBE": 0.0}, {"member": "RuAl(110)", "note": "With shared crowding, 0 K. At 325 °C rev-vdW-DF2 favours solid C after Al(N(CH3)2)3, by 1.22 eV an atom; and AlN after H2, by 0.77 eV an atom. The model keeps such atoms on top, for another dose to remove, so a real film may be less pure, or that solid. Any metal from the precursor by itself grows at this compound face's rates, though it would soon cover the face, so such growth may be false. The precursor's carbon has no sink in the model's main runs, so any that stays shuts the face, and limits the growth by assumption. A lack of deposition by the precursor alone, or a window's upper end, is therefore no sign that it's stable. In the other limit, if its carbon can also become graphite with no barrier, which may be too easy, the precursor alone first goes on depositing at 300 °C in rev-vdW-DF2. Only bare C atoms and chains become graphite, so any other fragments can jam the face, and delay that by over 100 K. RuCl3 (which is assumed to be as volatile as RuI3) leaves as fast as its vapour pressure in the model allows at 425 to 525 °C in rev-vdW-DF2; 375 to 625 °C in r²SCAN+rVV10; 425 to 500 °C in optB88-vdW. That rate is an upper bound, and the pressure can be several powers of ten off, so any etching, onset or end of growth there is unsure. At 300 °C in rev-vdW-DF2; 375 °C in r²SCAN+rVV10; 75 and 275 °C in optB88-vdW the cycles don't settle, but swing, and their mean is given. Such swings need the model's uniform layer, and may not be real. In rev-vdW-DF2 at 275 to 400 °C a dose converts or removes nearly all of the main solid in the one layer within reach, so with a deeper reach it might go on.", "rev-vdW-DF2": 50.0, "r²SCAN+rVV10": 25.0, "optB88-vdW": 75.0, "RPBE": 0.0}], "agreement": {"margin": 25.0, "all methods but RPBE": {"on_each_member's_sign": {"agree": 0, "disagree": 0, "too_close_to_tell": 2}, "on_each_pair's_order": {"agree": 0, "disagree": 0, "too_close_to_tell": 1}}, "all methods": {"on_each_member's_sign": {"agree": 0, "disagree": 0, "too_close_to_tell": 2}, "on_each_pair's_order": {"agree": 0, "disagree": 0, "too_close_to_tell": 1}}, "r²SCAN+rVV10 against rev-vdW-DF2": {"on_each_member's_sign": {"agree": 0, "disagree": 0, "too_close_to_tell": 2}, "on_each_pair's_order": {"agree": 0, "disagree": 0, "too_close_to_tell": 1}, "mean_difference": -12.5, "mean_absolute_difference_as_percent_of_the_mean_size": null, "mean_absolute_difference_in_changes_between_members_as_percent_of_their_mean_size": 50.0}, "optB88-vdW against rev-vdW-DF2": {"on_each_member's_sign": {"agree": 1, "disagree": 0, "too_close_to_tell": 1}, "on_each_pair's_order": {"agree": 1, "disagree": 0}, "mean_difference": 12.5, "mean_absolute_difference_as_percent_of_the_mean_size": null, "mean_absolute_difference_in_changes_between_members_as_percent_of_their_mean_size": 50.0}, "RPBE against rev-vdW-DF2": {"on_each_member's_sign": {"agree": 0, "disagree": 0, "too_close_to_tell": 2}, "on_each_pair's_order": {"agree": 0, "disagree": 0, "too_close_to_tell": 1}, "mean_difference": -25.0, "mean_absolute_difference_as_percent_of_the_mean_size": null, "mean_absolute_difference_in_changes_between_members_as_percent_of_their_mean_size": 100.0}}}]}